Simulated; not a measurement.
{"series": "H at the Σ5 (310)[001] symmetric tilt boundary of bcc metals", "what_changes": "the host", "about": "These values are gathered from the members' own records, and the series may have further members that aren't given here. A pair of members is compared in the methods that have both. The methods disagree on it if two put it in opposite orders, each by more than any stated margin, and it's otherwise too close to tell if one is within that margin. Signs are counted likewise. A percentage is null where the mean size is within the margin. Agreement between methods doesn't show that they're right.", "quantities": [{"quantity": "segregation energy, in eV: the guest's lowest form at the boundary less its lowest in the bulk, so negative where it's bound", "methods_and_checks": ["r²SCAN relaxations, from a learned potential's search, with the other methods as single points on those structures, scaled to their own lattices. They're at 0 K, with one guest in a small periodic cell. In our tests on 14 cases in metals, twice the area moved the lowest segregation energy by 0.04 eV on average (6% of the mean size, and at most 0.20 eV), and the change in the work of separation by 0.05 eV on average (5% of the mean size, and at most 0.39 eV). Harder searches on other potentials found a form over 0.05 eV lower, in the bulk or at the boundary, in none of 40 random cases, and on the faces in 1 of 40. This sort missed its lab check, of segregation energies in metals. Differences between guests' enthalpies in one metal were off by 0.43 eV, or 139% of their measured size. The median of three of our higher-energy boundaries stood for a polycrystal. Ours is the lowest site's energy at 0 K, while a measurement is made hot, and averages over many sites."], "members": [{"member": "Mo", "r²SCAN": -0.77, "PBEsol": -0.85, "RPBE": -0.74}, {"member": "W", "r²SCAN": -1.03, "PBEsol": -1.08, "RPBE": -1.0}], "agreement": {"margin": 0.05, "all methods": {"on_each_member's_sign": {"agree": 2, "disagree": 0}, "on_each_pair's_order": {"agree": 1, "disagree": 0}}, "PBEsol against r²SCAN": {"on_each_member's_sign": {"agree": 2, "disagree": 0}, "on_each_pair's_order": {"agree": 1, "disagree": 0}, "mean_difference": -0.065, "mean_absolute_difference_as_percent_of_the_mean_size": 7.2, "mean_absolute_difference_in_changes_between_members_as_percent_of_their_mean_size": 11.5}, "RPBE against r²SCAN": {"on_each_member's_sign": {"agree": 2, "disagree": 0}, "on_each_pair's_order": {"agree": 1, "disagree": 0}, "mean_difference": 0.03, "mean_absolute_difference_as_percent_of_the_mean_size": 3.3, "mean_absolute_difference_in_changes_between_members_as_percent_of_their_mean_size": 0.0}}}, {"quantity": "change in the ideal work of separation, in eV for each guest, when the boundary is parted into two free faces, with the guest in its lowest form on or just under either face", "methods_and_checks": ["r²SCAN relaxations, from a learned potential's search, with the other methods as single points on those structures, scaled to their own lattices. They're at 0 K, with one guest in a small periodic cell. In our tests on 14 cases in metals, twice the area moved the lowest segregation energy by 0.04 eV on average (6% of the mean size, and at most 0.20 eV), and the change in the work of separation by 0.05 eV on average (5% of the mean size, and at most 0.39 eV). Harder searches on other potentials found a form over 0.05 eV lower, in the bulk or at the boundary, in none of 40 random cases, and on the faces in 1 of 40. This sort passed its lab check, of the sign of a guest's effect on cohesion in metals. Most of those measurements are loose, and the size of the change is unchecked."], "members": [{"member": "Mo", "r²SCAN": -0.61, "PBEsol": -0.47, "RPBE": -0.57}, {"member": "W", "r²SCAN": -0.7, "PBEsol": -0.56, "RPBE": -0.69}], "agreement": {"margin": 0.05, "all methods": {"on_each_member's_sign": {"agree": 2, "disagree": 0}, "on_each_pair's_order": {"agree": 1, "disagree": 0}}, "PBEsol against r²SCAN": {"on_each_member's_sign": {"agree": 2, "disagree": 0}, "on_each_pair's_order": {"agree": 1, "disagree": 0}, "mean_difference": 0.14, "mean_absolute_difference_as_percent_of_the_mean_size": 21.4, "mean_absolute_difference_in_changes_between_members_as_percent_of_their_mean_size": 0.0}, "RPBE against r²SCAN": {"on_each_member's_sign": {"agree": 2, "disagree": 0}, "on_each_pair's_order": {"agree": 1, "disagree": 0}, "mean_difference": 0.025, "mean_absolute_difference_as_percent_of_the_mean_size": 3.8, "mean_absolute_difference_in_changes_between_members_as_percent_of_their_mean_size": 33.3}}}]}